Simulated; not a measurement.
{"series": "Paramagnetic pairs with Ga on a site of Ge in germanium, at the charge 0", "what_changes": "its partner (a small v is a vacancy)", "about": "These values are gathered from the members' own records, and the series may have further members that aren't given here. A pair of members is compared in the methods that have both. The methods disagree on it if two put it in opposite orders, each by more than any stated margin, and it's otherwise too close to tell if one is within that margin. Signs are counted likewise. A percentage is null where the mean size is within the margin. Agreement between methods doesn't show that they're right.", "quantities": [{"quantity": "the principal hyperfine coupling of ⁷³Ge, for the shell and along the axis where it's largest in HSE06, in MHz", "methods_and_checks": ["These are calculated by DFT in VASP, in HSE06, a dielectric-dependent PBE0, r²SCAN and PBEsol, all at HSE06's static structure, with no spin–orbit coupling. Even in the hybrids, a small isotropic part can be off by tens of per cent or more for that reason, as each record's tests on radicals show. Each cell has one k-point. For the same spin density a coupling goes as 1/S. Against measured couplings, HSE06's median error in size was 7% for nuclei other than transition-metal guests' own, which passed our check, and 39% for those, which missed it: d³ and d⁵ ions were too small, and the d⁷ and d⁸ ions of Co, Ni and Cu too large."], "members": [{"member": "S_Ge, S = 1/2", "note": "its one k-point may be rough; its spin is spread widely. In PBEsol this coupling differs between the one k-point and a mesh by 22% of the larger.", "HSE06": -64.3}, {"member": "v_Ge, S = 1/2", "note": "its one k-point may be rough. In PBEsol this coupling differs between the one k-point and a mesh by 51% of the larger.", "HSE06": -230.0, "DD-PBE0": -189.0, "r²SCAN": -214.0, "PBEsol": -139.0}]}]}